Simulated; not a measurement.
{"formula": "NbNiSe5", "space_group": "Cmcm", "property": "orbital make-up of the electronic states", "method": {"name": "r²SCAN+rVV10, with Löwdin's projections of the states", "program": "our DFT code", "known_error": "In our tests on 61 crystals, our DFT code and VASP agreed within 0.05 eV on a centre and 1 point on a share nine times in ten, but another choice of orbitals often changes a share by 10 to 60% of itself, and typically moves a centre by 0.1 eV, or by 0.3 for an early metal's d and 0.7 for a metal's p."}, "notes": ["Our DFT code projects the states on free atoms' orbitals, made orthogonal by Löwdin's method, and our own script averages over energy, so counts and shares are approximate.", "A shell's centre is the mean energy of the middle 80% of its filled states, over all its element's atoms, and its marks are the means around their 10% and 90% points. Its count includes its share of the bonds, so a formally empty shell has one too.", "Energies are from the Fermi level, and states are counted down to −12 eV, or −17 for Nb 4d and Se 4p. A shell may have gaps between its marks, so its centre is a mean and needn't be a level. Weight in a distant band can pull a mark far out, and the centre too.", "Densities of states are of both spins, and are converged to about 5%, except beside narrow peaks and in dips. Those at the Fermi level are averaged over about 0.1 eV, so beside a steep edge they take in its tail.", "The rest of the states lies in shells that aren't named, such as most elements' outer s, or in no orbital, as between the atoms. Most metals' empty p shells aren't projected on, so their neighbours' counts and shares take in part of that weight.", "These states are calculated without spin–orbit coupling, which would split Se 4p."], "structure": {"cell": {"a": 3.441, "b": 12.601, "c": 13.771}, "sites": [["Ni", "4a", 0, 0, 0], ["Nb", "4c", 0, 0.4955, 0.25], ["Se", "4c", 0, 0.8392, 0.25], ["Se", "8f", 0, 0.104, 0.1435], ["Se", "8f", 0, 0.3967, 0.0742]], "relaxed_in": "r²SCAN+rVV10", "starting_structure": "a guess, made by putting other elements into another crystal's structure, and relaxing or resizing it with learned potentials"}, "values": {"filled_shells": {"Ni 3d": {"electrons_per_atom": 8.6, "centre_eV": -2.48, "lower_mark_eV": -4.2, "upper_mark_eV": -1.3}, "Nb 4d": {"electrons_per_atom": 4.0, "centre_eV": null, "lower_mark_eV": null, "upper_mark_eV": -1.1}, "Se 4p": {"electrons_per_atom": 4.3, "centre_eV": -3.13, "lower_mark_eV": -5.5, "upper_mark_eV": -0.9}}, "states_at_the_fermi_level_per_eV_per_atom": 0.22, "mean_states_per_eV_per_atom_in_ranges_from_the_fermi_level": {"−1.5 to 0 eV": 0.64, "−0.3 to 0 eV": 0.28, "0 to 0.3 eV": 0.23, "0 to 1.5 eV": 0.34}, "shares_at_the_fermi_level_percent": {"Se 4p": 74, "Ni 3d": 13, "Nb 4d": 8, "the rest": 5}, "states_at_the_fermi_level_per_eV_per_atom_of_its_element": {"Ni 3d": 0.2, "Nb 4d": 0.13, "Se 4p": 0.23}}, "ground_state": {"method": "r²SCAN+rVV10", "program": "our DFT code", "energy_above_hull_meV_per_atom": 12, "magnetic_order": "none"}, "notes_on_the_results": {"notes": ["Part of Nb 4d lies far down, among the s bands, which pull its lower mark down to −9.6 eV, and can pull its centre too, which comes out at −3.27 eV, so neither is given as a value.", "Within 1.5 eV of the Fermi level the density of states, per eV and atom and averaged over about 0.1 eV, is highest (1.21) at the lower end of that range. Within 1.5 eV of the Fermi level it is lowest (0.22) at +0.30 eV."]}, "run_times": {"this_property": ["Our DFT code, r²SCAN+rVV10 single point with density of states (14 atoms, 363 k-points, 2,000-point k-mesh for the density of states): 68 s on 16 vCPUs (AMD EPYC)."]}}